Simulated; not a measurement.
{"material": "Ibam SiSe₂(110) on Pnma SrHfO₃(010)", "family": "junctions of semiconductors and insulators", "design": {"substrate": "SrHfO3", "film": "SiSe2", "fit": 1}, "method": "One abrupt interface between two stoichiometric slabs in vacuum, at 0 K, with the film strained to the substrate. Indices are on the axes of each space group's standard setting. Each crystal was relaxed beforehand in r²SCAN+rVV10 in VASP. The learned potential PET-MAD ranked its faces and endings, and with D3 chose the arrangement, and but for magnetic metals and some other magnets set the film's thinning and inner displacements and each slab's far face, which DFT holds as they are. r²SCAN+rVV10 in our DFT code (PAW, 480 eV, dipole correction) relaxed up to 6 Å on each side of the interface, and the same atoms of each slab alone, for up to three pairs of endings. The values are those of the pair with the highest work of separation less the cost of its two cuts, which is the potential's less what the bare slabs gain in DFT. Band edges are those of the unstrained bulk crystals in HSE06, plus any spin–orbit shift from r²SCAN in VASP, lined up by the atoms' potentials in each slab's middle, and followed to the interface along any field there.", "check_against_measurements": {"summary": "The valence offsets were compared with published measurements on 103 pairs, whatever face was measured, and the conduction offsets on 40, many of them derived from measured gaps. They were 0.91 and 0.93 eV off (root mean square). Half of the valence offsets were within 0.38 eV, but 19 missed by over 1 eV, and the worst by 3.9 eV. Sorted afterwards, those with a face that is said to be made neutral by a partly filled plane, or with a warning of a field, did no better than predicting no change, and those with a gap of over 6 eV were about 1.2 eV off. The work and the dipole are unchecked. About a fifth of the library was added after this comparison: most of its magnets, ordered alloys and semimetals, every crystal of over 24 atoms, and those with Pr, Nd or a noble gas.", "properties": {"valence offset": {"bar": "missed, with a mean error in a change of 0.92 eV, against a bar of 0.35 and 1.76 for predicting no change", "least_change_taken_as_resolved": "0.95 eV"}, "conduction offset": {"bar": "missed, with a mean error in a change of 0.70 eV, against a bar of 0.35 and 1.42 for predicting no change", "least_change_taken_as_resolved": "0.95 eV"}}}, "known_limit": "Our DFT code often warns that a k-mesh, which is shifted off Γ, lacks the crystal's symmetry. For 107 bulk crystals with that warning, the HSE06 gaps were within 0.1 eV of VASP's. Its effect on the slabs is untested.", "warnings": ["Nothing tests how far the two crystals would react in time, or whether this interface could be grown. Other faces, endings or oxygen contents can give very different values."], "substrate": {"formula": "SrHfO3", "space_group": "Pnma", "lattice_lengths_A": [5.779, 8.146, 5.761], "face": "(010)", "cells_in_the_ending": 1, "outer_planes_before_relaxing": "Hf₂O₂, O₂ at 0.6 Å, Sr₂O₂ at 2.3 Å", "on_the_relaxed_bare_face": "each element's outermost atom lies at a depth of 0.0 Å for O, 0.3 Å for Hf and 2.1 Å for Sr", "hse06_gap_eV": 5.74, "r2scan_rvv10_gap_without_spin_orbit_coupling_eV": 4.77, "spin_orbit_coupling_included": true, "bare_ionisation_energy_eV": 6.81, "bare_electron_affinity_eV": 1.06}, "film": {"formula": "SiSe2", "space_group": "Ibam", "lattice_lengths_A": [6.008, 9.642, 5.851], "face": "(110)", "cells_in_the_ending": 1, "outer_planes_before_relaxing": "Se, Se at 1.3 Å, Si₂ at 1.7 Å, Se at 2.2 Å", "on_the_relaxed_bare_face": "each element's outermost atom lies at a depth of 0.0 Å for Se and 1.7 Å for Si", "note": "The lattice lengths are the unstrained crystal's, and the bare levels the strained film's.", "hse06_gap_eV": 2.66, "r2scan_rvv10_gap_without_spin_orbit_coupling_eV": 2.04, "spin_orbit_coupling_included": true, "bare_ionisation_energy_eV": 6.17, "bare_electron_affinity_eV": 3.52}, "fit": "2 cells of SiSe₂(110) on 2 of SrHfO₃(010), with [001] along [100], in 66.6 Å² and 148 atoms; the film is strained by +1.4% and −1.2% in the plane and +0.2% along its normal", "values": {"valence_offset_eV": 0.33, "conduction_offset_eV": -2.76, "work_of_separation_J_per_m2": 0.35, "shortest_distance_across_A": 2.98, "interface_dipole_eV": -0.3, "alignment": "straddling (type I), with the lower conduction edge in SiSe₂ and the higher valence edge in SiSe₂"}, "standard_errors": {}, "definitions": {"valence_offset_eV": "The film's valence edge less the substrate's.", "conduction_offset_eV": "The film's conduction edge less the substrate's.", "work_of_separation_J_per_m2": "The energy to part the interface into two relaxed slabs, with the film still strained.", "shortest_distance_across_A": "The shortest distance between an atom of the substrate and one of the film.", "interface_dipole_eV": "How far joining raises the film's levels against the substrate's, from where a common vacuum level puts them."}, "search": ["the learned potential PET-MAD, with D3's dispersion, relaxed 32 placings of 2 pairs of endings, and has a work of separation of 0.45 J/m² for this one", "SrHfO₃ ends, before relaxing and in one cell of its face, in Hf₂O₂, O₂ at 0.6 Å, Sr₂O₂ at 2.3 Å", "SiSe₂ ends, before relaxing and in one cell of its face, in Se, Se at 1.3 Å, Si₂ at 1.7 Å, Se at 2.2 Å"], "other_endings": ["in the same DFT with SrHfO₃ ending in Sr₂O₂, Hf₂O₂ at 1.9 Å, O₂ at 2.3 Å, which ranks 0.10 J/m² behind: valence offset −0.74 eV, conduction offset −3.82 eV, dipole +0.18 eV and work of separation 0.25 J/m², with a bare ionisation energy of 5.26 eV for SrHfO₃ and Se–O nearest across (its joined cell's furthest atom, of Se, moved 0.40 Å)"], "bonding": "shortest distance across 2.98 Å (Se–Hf, the film's atom first); contacts within 1.17 times their covalent radii and 0.7 Å of both atoms' shortest: Se–Hf 3.0 per nm² at 2.98 Å", "structure": {"cell_A": [[0.0, 5.779, 0.0], [-11.523, 0.0, 0.0], [0.0, 0.0, 53.76]], "symbols": "Sr Sr O O O O Hf Hf O O Sr Sr O O O O Hf Hf O O Sr Sr O O O O Hf Hf O O Sr Sr O O O O Hf Hf O O Sr Sr O O O O Hf Hf O O Sr Sr O O O O Hf Hf O O Sr Sr O O O O Hf Hf O O Sr Sr O O O O Hf Hf O O Sr Sr O O O O Hf Hf O O Sr Sr O O O O Hf Hf O O Se Se Si Si Se Se Se Se Si Si Se Se Se Se Si Si Se Se Se Se Si Si Se Se Se Se Si Si Se Se Se Se Si Si Se Se Se Se Si Si Se Se Se Se Si Si Se Se", "substrate_atoms": 100, "positions_from_the_learned_potential_A": [[-2.76, 0.22, 7.36], [-5.87, 3.11, 7.37], [-2.52, 2.73, 7.22], [-0.36, 5.62, 7.22], [-4.58, 1.71, 8.99], [-4.06, 4.6, 8.99], [-5.75, 0.02, 9.22], [-2.9, 2.91, 9.22], [-1.18, 4.08, 9.51], [-1.69, 1.19, 9.51], [-2.86, 5.63, 11.32], [-0.02, 2.74, 11.32], [-3.26, 2.99, 11.3], [-5.38, 0.1, 11.3], [-1.62, 1.26, 13.04], [-1.26, 4.15, 13.04], [-2.88, 2.89, 13.33], [-5.76, 0.0, 13.33], [-4.14, 4.52, 13.62], [-4.5, 1.63, 13.62], [-2.91, 0.14, 15.37], [-5.73, 3.03, 15.37], [-2.49, 2.81, 15.37], [-0.39, 5.7, 15.37], [-4.5, 1.63, 17.11], [-4.14, 4.52, 17.11], [-5.76, 0.0, 17.41], [-2.88, 2.89, 17.41], [-1.26, 4.15, 17.7], [-1.62, 1.26, 17.7], [-2.85, 5.64, 19.44], [-0.03, 2.75, 19.44], [-3.27, 2.97, 19.44], [-5.37, 0.08, 19.44], [-1.62, 1.27, 21.17], [-1.25, 4.15, 21.17], [-2.89, 2.88, 21.48], [-5.76, 5.77, 21.48], [-4.11, 4.55, 21.76], [-4.54, 1.66, 21.75], [-2.91, 0.06, 23.67], [-5.69, 2.96, 23.65], [-2.53, 2.85, 23.51], [-0.36, 5.73, 23.51], [-4.36, 1.46, 25.23], [-4.28, 4.38, 25.23], [-5.83, 0.01, 25.48], [-2.83, 2.9, 25.49], [-1.39, 4.3, 25.68], [-1.47, 1.41, 25.67], [-8.52, 0.22, 7.36], [-0.11, 3.11, 7.37], [-8.28, 2.73, 7.22], [-6.12, 5.62, 7.22], [-10.35, 1.71, 8.99], [-9.82, 4.6, 8.99], [-11.51, 0.02, 9.22], [-8.66, 2.91, 9.22], [-6.95, 4.08, 9.51], [-7.45, 1.19, 9.51], [-8.62, 5.63, 11.32], [-5.78, 2.74, 11.32], [-9.03, 2.99, 11.3], [-11.14, 0.1, 11.3], [-7.38, 1.26, 13.04], [-7.02, 4.15, 13.04], [-8.64, 2.89, 13.33], [0.0, 0.0, 13.33], [-9.9, 4.52, 13.62], [-10.26, 1.63, 13.62], [-8.67, 0.14, 15.37], [-11.49, 3.03, 15.37], [-8.25, 2.81, 15.37], [-6.15, 5.7, 15.37], [-10.26, 1.63, 17.11], [-9.9, 4.52, 17.11], [0.0, 0.0, 17.41], [-8.64, 2.89, 17.41], [-7.02, 4.15, 17.7], [-7.38, 1.26, 17.7], [-8.61, 5.64, 19.44], [-5.79, 2.75, 19.44], [-9.03, 2.97, 19.44], [-11.13, 0.08, 19.44], [-7.39, 1.26, 21.17], [-7.01, 4.15, 21.15], [-8.65, 2.88, 21.47], [-11.52, 5.77, 21.48], [-9.87, 4.55, 21.74], [-10.29, 1.66, 21.76], [-8.69, 0.07, 23.62], [-11.51, 2.95, 23.65], [-8.23, 2.86, 23.49], [-6.14, 5.72, 23.52], [-10.11, 1.49, 25.2], [-10.04, 4.36, 25.2], [-0.04, 0.01, 25.49], [-8.58, 2.9, 25.42], [-7.14, 4.27, 25.73], [-7.27, 1.38, 25.7], [-1.55, 0.03, 46.54], [-11.03, 2.92, 45.24], [-1.21, 1.48, 44.81], [-1.21, 4.37, 44.82], [-2.93, 2.92, 44.42], [-0.88, 0.03, 43.09], [-4.66, 0.06, 41.46], [-2.62, 2.93, 40.2], [-4.32, 1.5, 39.72], [-4.31, 4.39, 39.73], [-0.25, 0.07, 39.26], [-3.97, 0.06, 38.0], [-2.12, 2.95, 36.35], [-0.08, 0.05, 35.09], [-1.78, 4.39, 34.62], [-1.77, 1.5, 34.62], [-3.47, 0.07, 34.16], [-1.43, 2.94, 32.89], [-10.99, 0.02, 31.36], [-3.06, 0.01, 30.14], [-4.76, 4.37, 29.65], [-4.76, 1.45, 29.65], [-0.72, 2.91, 29.09], [-4.47, 2.91, 27.94], [-7.31, 2.92, 46.54], [-5.27, 0.03, 45.24], [-6.97, 4.37, 44.81], [-6.97, 1.48, 44.82], [-8.69, 0.03, 44.42], [-6.64, 2.92, 43.09], [-10.42, 2.95, 41.46], [-8.38, 0.05, 40.2], [-10.08, 4.39, 39.72], [-10.07, 1.5, 39.73], [-6.01, 2.96, 39.26], [-9.73, 2.94, 38.0], [-7.88, 0.06, 36.35], [-5.84, 2.93, 35.09], [-7.54, 1.5, 34.62], [-7.53, 4.39, 34.62], [-9.23, 2.96, 34.16], [-7.19, 0.06, 32.89], [-5.26, 2.9, 31.33], [-8.85, 2.91, 30.06], [-10.57, 1.48, 29.67], [-10.58, 4.34, 29.66], [-6.4, 0.02, 28.93], [-10.01, 0.02, 27.99]], "relaxed_positions_A": [[-2.76, 0.22, 7.36], [-5.87, 3.11, 7.37], [-2.52, 2.73, 7.22], [-0.36, 5.62, 7.22], [-4.58, 1.71, 8.99], [-4.06, 4.6, 8.99], [-5.75, 0.02, 9.22], [-2.9, 2.91, 9.22], [-1.18, 4.08, 9.51], [-1.69, 1.19, 9.51], [-2.86, 5.63, 11.32], [-0.02, 2.74, 11.32], [-3.26, 2.99, 11.3], [-5.38, 0.1, 11.3], [-1.62, 1.26, 13.04], [-1.26, 4.15, 13.04], [-2.88, 2.89, 13.33], [-5.76, 0.0, 13.33], [-4.14, 4.52, 13.62], [-4.5, 1.63, 13.62], [-2.91, 0.14, 15.37], [-5.73, 3.03, 15.37], [-2.49, 2.81, 15.37], [-0.39, 5.7, 15.37], [-4.5, 1.63, 17.11], [-4.14, 4.52, 17.11], [-5.76, 0.0, 17.41], [-2.88, 2.89, 17.41], [-1.26, 4.15, 17.7], [-1.62, 1.26, 17.7], [-2.85, 5.64, 19.44], [-0.03, 2.75, 19.44], [-3.27, 2.97, 19.44], [-5.37, 0.08, 19.44], [-1.61, 1.28, 21.16], [-1.27, 4.16, 21.18], [-2.89, 2.88, 21.47], [-5.76, 5.77, 21.47], [-4.15, 4.51, 21.78], [-4.5, 1.62, 21.77], [-2.93, 0.06, 23.64], [-5.69, 2.96, 23.61], [-2.51, 2.84, 23.51], [-0.39, 5.76, 23.51], [-4.37, 1.47, 25.23], [-4.3, 4.38, 25.24], [-5.84, 0.02, 25.46], [-2.82, 2.9, 25.47], [-1.4, 4.3, 25.71], [-1.49, 1.41, 25.75], [-8.52, 0.22, 7.36], [-0.11, 3.11, 7.37], [-8.28, 2.73, 7.22], [-6.12, 5.62, 7.22], [-10.35, 1.71, 8.99], [-9.82, 4.6, 8.99], [-11.51, 0.02, 9.22], [-8.66, 2.91, 9.22], [-6.95, 4.08, 9.51], [-7.45, 1.19, 9.51], [-8.62, 5.63, 11.32], [-5.78, 2.74, 11.32], [-9.03, 2.99, 11.3], [-11.14, 0.1, 11.3], [-7.38, 1.26, 13.04], [-7.02, 4.15, 13.04], [-8.64, 2.89, 13.33], [0.0, 0.0, 13.33], [-9.9, 4.52, 13.62], [-10.26, 1.63, 13.62], [-8.67, 0.14, 15.37], [-11.49, 3.03, 15.37], [-8.25, 2.81, 15.37], [-6.15, 5.7, 15.37], [-10.26, 1.63, 17.11], [-9.9, 4.52, 17.11], [0.0, 0.0, 17.41], [-8.64, 2.89, 17.41], [-7.02, 4.15, 17.7], [-7.38, 1.26, 17.7], [-8.61, 5.64, 19.44], [-5.79, 2.75, 19.44], [-9.03, 2.97, 19.44], [-11.13, 0.08, 19.44], [-7.37, 1.27, 21.17], [-7.03, 4.16, 21.16], [-8.65, 2.88, 21.46], [-11.52, 5.77, 21.47], [-9.91, 4.51, 21.77], [-10.26, 1.62, 21.78], [-8.71, 0.08, 23.6], [-11.49, 2.96, 23.62], [-8.22, 2.86, 23.5], [-6.17, 5.74, 23.52], [-10.12, 1.5, 25.22], [-10.05, 4.37, 25.21], [-0.06, 0.02, 25.47], [-8.58, 2.91, 25.43], [-7.17, 4.29, 25.77], [-7.27, 1.4, 25.75], [-1.47, -0.01, 46.52], [-10.96, 2.88, 45.22], [-1.14, 1.44, 44.8], [-1.14, 4.33, 44.8], [-2.86, 2.88, 44.41], [-0.81, -0.01, 43.07], [-4.59, 0.02, 41.45], [-2.55, 2.9, 40.18], [-4.25, 1.46, 39.71], [-4.24, 4.35, 39.72], [-0.18, 0.03, 39.25], [-3.9, 0.02, 37.99], [-2.05, 2.91, 36.34], [-0.01, 0.01, 35.07], [-1.71, 4.35, 34.6], [-1.7, 1.46, 34.61], [-3.4, 0.03, 34.14], [-1.36, 2.91, 32.88], [-10.97, 0.02, 31.32], [-3.02, 0.02, 30.05], [-4.73, 4.36, 29.63], [-4.73, 1.46, 29.63], [-0.66, 2.91, 29.02], [-4.55, 2.91, 27.89], [-7.24, 2.88, 46.52], [-5.19, -0.01, 45.22], [-6.9, 4.33, 44.8], [-6.9, 1.44, 44.8], [-8.62, -0.01, 44.41], [-6.57, 2.88, 43.07], [-10.35, 2.91, 41.45], [-8.31, 0.01, 40.18], [-10.01, 4.35, 39.71], [-10.0, 1.46, 39.72], [-5.94, 2.92, 39.25], [-9.66, 2.91, 37.99], [-7.81, 0.02, 36.34], [-5.77, 2.9, 35.07], [-7.47, 1.46, 34.6], [-7.46, 4.35, 34.61], [-9.16, 2.92, 34.14], [-7.12, 0.02, 32.88], [-5.13, 2.91, 31.35], [-8.81, 2.91, 30.08], [-10.52, 1.47, 29.62], [-10.52, 4.34, 29.62], [-6.4, 0.02, 29.03], [-9.94, 0.02, 27.95]], "largest_force_eV_per_A": 0.033}, "run_times": ["structure search with the learned potential PET-MAD and D3 (148 atoms): 364 s on 16 vCPUs (AMD EPYC).", "r²SCAN+rVV10 potentials and edges of a bulk crystal in our DFT code, 2 runs (6 to 20 atoms): 6 to 13 s each on 16 vCPUs (AMD EPYC).", "HSE06 band edges of a bulk crystal in our DFT code (20 atoms): 32 s on 60 vCPUs (AMD EPYC).", "HSE06 band edges of a bulk crystal in our DFT code (6 atoms): 11 s on 16 vCPUs (AMD EPYC).", "r²SCAN+rVV10 relaxation of a slab in our DFT code, 5 runs (48 to 148 atoms): 107 to 1,455 s each on 16 vCPUs (AMD EPYC, Intel Xeon).", "r²SCAN+rVV10 single point of a slab in our DFT code, 5 runs (48 to 148 atoms): 35 to 494 s each on 16 vCPUs (Intel Xeon)."]}